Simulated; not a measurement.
{"series": "Pairs of an interstitial H with a defect on a site of O in α-Al2O3, at the charge +2", "what_changes": "the partner", "about": "These values are gathered from the members' own records, and the series may have further members that aren't given here. A pair of members is compared in the methods that have both. The methods disagree on it if two put it in opposite orders, each by more than any stated margin, and it's otherwise too close to tell if one is within that margin. Signs are counted likewise. A percentage is null where the mean size is within the margin. Agreement between methods doesn't show that they're right.", "quantities": [{"quantity": "the relaxation volume with the Fermi level tied to the conduction band's edge, in Å³", "methods_and_checks": ["Plane-wave PAW DFT, from supercells' stresses, with each method on its own lattice. Against measurements, and as a share of their mean size, HSE06 missed the volumes of 12 dopants in Si, Ge, GaAs and diamond by 20% on average, the pressure shifts of 16 levels in Si, Ge, GaAs and InP by 19%, and the traceless dipoles of 6 defects in Si and diamond by 26%, with every clear sign right. Most of those levels' shifts are largely the band's own. No other host was checked, and so no oxide or nitride."], "members": [{"member": "Cl on a site of O", "HSE06": 33.1, "DD-r²SCAN": 32.4, "r²SCAN": 32.9}, {"member": "F on a site of O", "note": "In the search this pair lay above its separated parts at every Fermi level, so it isn't bound, and would last only while they can't move.", "HSE06": 23.5, "DD-r²SCAN": 22.6, "r²SCAN": 23.0}], "agreement": {"margin": 0.7, "all methods": {"on_each_member's_sign": {"agree": 2, "disagree": 0}, "on_each_pair's_order": {"agree": 1, "disagree": 0}}, "DD-r²SCAN against HSE06": {"on_each_member's_sign": {"agree": 2, "disagree": 0}, "on_each_pair's_order": {"agree": 1, "disagree": 0}, "mean_difference": -0.8, "mean_absolute_difference_as_percent_of_the_mean_size": 2.8, "mean_absolute_difference_in_changes_between_members_as_percent_of_their_mean_size": 2.1}, "r²SCAN against HSE06": {"on_each_member's_sign": {"agree": 2, "disagree": 0}, "on_each_pair's_order": {"agree": 1, "disagree": 0}, "mean_difference": -0.35, "mean_absolute_difference_as_percent_of_the_mean_size": 1.2, "mean_absolute_difference_in_changes_between_members_as_percent_of_their_mean_size": 3.1}}}]}